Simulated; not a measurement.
{"formula": "Sr5Ir3O12", "space_group": "P-62m", "property": "phonon spectrum", "method": {"name": "harmonic phonons by finite displacements in r²SCAN", "program": "The DFT code for the forces and phonopy 4.13 for the interpolation, with our own scripts for the force constants and sums", "known_error": "In our tests on crystals that r²SCAN makes magnetic metals, the highest optical frequency at Γ, without any longitudinal shift, was typically 4% from the measured one and at worst 19% (12 crystals), but it gave a stable ferromagnet (hcp Co) a large imaginary mode in two programs."}, "notes": ["The force constants are from frozen waves at 8 distinct wavevectors, on a superlattice that is at least 13 Å across.", "The k-mesh stands for a supercell 39 Å across, and not the 48 or more that we aim at in a metal, to keep within our limits on one calculation's memory and time.", "Its magnetic state has less symmetry than its space group, as has any distortion that comes with it, which can split modes, and where it makes two kinds of one named point, the softer is listed.", "The electrons are smeared by 0.15 eV, which weakens any anomaly that comes from the Fermi surface.", "The sums over the modes are given whether or not the crystal survives to each temperature, and leave out anharmonicity, thermal expansion, the electrons' part and the spins' part.", "The forces are those of its calculated ferrimagnetic order at 0 K.", "The k-points can move a metal's low modes far: in our tests a denser mesh raised one by half in one metal, and made a large imaginary one real in another.", "The spectrum is that of this magnetic state, and weak moments that the real metal lacks could hide an instability.", "An instability that the Fermi surface causes between the calculated wavevectors could be missed, as could a weak one to a uniform strain.", "The Debye temperature is that of a Debye spectrum with the same mean frequency, and can lie far from the usual one, which rests on the sound waves.", "The dispersion's lines are in the reciprocal axes of the conventional cell, and run from Γ up to the wave that doubles the primitive cell. A point with * is interpolated, which is least sure for the lowest branches, and can make a real mode imaginary. The moments make some equivalent directions unlike. Each line is only one of those, and its indices don't say which.", "The values leave out spin–orbit coupling.", "The remaining notes are on the crystal's structure and ground state.", "Without a U, r²SCAN can turn an insulating oxide or halide with moments into a metal.", "The magnetic orders were compared without spin–orbit coupling, which is strong on Ir, and can change which is lowest.", "r²SCAN can give a metal moments that are too large, or that the real one lacks, and can choose the wrong order."], "caution": "Some of these results are doubtful; see the notes after them.", "structure": {"cell": {"a": 9.874, "c": 3.279}, "sites": [["Sr", "2c", "1/3", "2/3", 0], ["Sr", "3f", 0.2805, 0, 0], ["Ir", "3g", 0.6647, 0, 0.5], ["O", "3f", 0.5409, 0, 0], ["O", "3f", 0.7905, 0, 0], ["O", "6k", 0.214, 0.4416, 0.5]], "relaxed_in": "r²SCAN", "starting_structure": "a guess, made by putting other elements into another crystal's structure, and relaxing or resizing it with learned potentials"}, "values": {"has_imaginary_modes": false, "highest_frequency_cm-1": 652, "optical_frequencies_at_gamma_cm-1": [72, 72, 80, 80, 81, 99, 104, 104, 113, 115, 115, 117, 126, 141, 142, 155, 159, 159, 181, 183, 184, 260, 269, 270, 339, 342, 343, 346, 347, 351, 365, 365, 379, 379, 383, 434, 434, 435, 437, 438, 457, 457, 471, 474, 475, 495, 496, 529, 529, 542, 549, 553, 553, 608, 608, 617, 652], "frequencies_at_zone_boundary_cm-1": {"M": [48, 48, 50, 53, 67, 69, 87, 87, 99, 102, 104, 112, 112, 120, 123, 125, 126, 126, 139, 158, 169, 181, 185, 190, 261, 272, 272, 340, 341, 342, 347, 348, 349, 360, 363, 374, 382, 401, 404, 435, 436, 436, 437, 458, 466, 472, 473, 475, 500, 513, 518, 532, 539, 551, 555, 565, 570, 606, 642, 649], "L": [96, 101, 108, 116, 120, 131, 139, 141, 147, 150, 150, 157, 157, 159, 159, 159, 186, 189, 197, 220, 220, 252, 252, 256, 260, 267, 272, 336, 337, 340, 353, 358, 358, 367, 374, 383, 410, 414, 415, 418, 419, 424, 441, 441, 447, 454, 474, 475, 494, 495, 496, 529, 532, 537, 542, 554, 554, 580, 585, 586], "A": [98, 98, 118, 118, 127, 127, 130, 144, 147, 147, 147, 153, 158, 158, 158, 158, 193, 197, 197, 212, 217, 248, 249, 258, 258, 273, 273, 334, 334, 345, 355, 356, 360, 367, 367, 400, 401, 402, 415, 415, 416, 439, 440, 440, 453, 457, 471, 471, 494, 495, 496, 528, 528, 545, 548, 550, 550, 579, 579, 594]}, "dispersion_cm-1": {"(ζ, 0, 0)": {"ζ = 0": [0, 0, 0, 72, 72, 80, 80, 81, 99, 104, 104, 113, 115, 115, 117, 126, 141, 142, 155, 159, 159, 181, 183, 184, 260, 269, 270, 339, 342, 343, 346, 347, 351, 365, 365, 379, 379, 383, 434, 434, 435, 437, 438, 457, 457, 471, 474, 475, 495, 496, 529, 529, 542, 549, 553, 553, 608, 608, 617, 652], "ζ = 1/4*": [26, 27, 49, 67, 69, 70, 74, 87, 101, 104, 106, 112, 114, 117, 120, 126, 132, 135, 146, 158, 167, 179, 184, 188, 261, 271, 271, 340, 342, 343, 347, 347, 350, 362, 364, 376, 381, 388, 422, 434, 435, 437, 437, 458, 463, 471, 473, 475, 498, 502, 527, 533, 536, 551, 552, 557, 589, 607, 632, 651], "ζ = 1/2": [48, 48, 50, 53, 67, 69, 87, 87, 99, 102, 104, 112, 112, 120, 123, 125, 126, 126, 139, 158, 169, 181, 185, 190, 261, 272, 272, 340, 341, 342, 347, 348, 349, 360, 363, 374, 382, 401, 404, 435, 436, 436, 437, 458, 466, 472, 473, 475, 500, 513, 518, 532, 539, 551, 555, 565, 570, 606, 642, 649]}, "(ζ, ζ, 0)": {"ζ = 0": [0, 0, 0, 72, 72, 80, 80, 81, 99, 104, 104, 113, 115, 115, 117, 126, 141, 142, 155, 159, 159, 181, 183, 184, 260, 269, 270, 339, 342, 343, 346, 347, 351, 365, 365, 379, 379, 383, 434, 434, 435, 437, 438, 457, 457, 471, 474, 475, 495, 496, 529, 529, 542, 549, 553, 553, 608, 608, 617, 652], "ζ = 1/3*": [54, 54, 55, 56, 56, 59, 96, 97, 98, 102, 102, 106, 112, 120, 120, 124, 124, 126, 146, 146, 174, 182, 183, 191, 261, 272, 273, 341, 341, 342, 348, 348, 349, 361, 365, 366, 396, 396, 397, 435, 435, 436, 437, 462, 463, 472, 473, 475, 503, 514, 514, 537, 537, 554, 556, 564, 564, 605, 646, 646], "ζ = 1/2": [48, 48, 50, 53, 67, 69, 87, 87, 99, 102, 104, 112, 112, 120, 123, 125, 126, 126, 139, 158, 169, 181, 185, 190, 261, 272, 272, 340, 341, 342, 347, 348, 349, 360, 363, 374, 382, 401, 404, 435, 436, 436, 437, 458, 466, 472, 473, 475, 500, 513, 518, 532, 539, 551, 555, 565, 570, 606, 642, 649]}, "(0, 0, ζ)": {"ζ = 0": [0, 0, 0, 72, 72, 80, 80, 81, 99, 104, 104, 113, 115, 115, 117, 126, 141, 142, 155, 159, 159, 181, 183, 184, 260, 269, 270, 339, 342, 343, 346, 347, 351, 365, 365, 379, 379, 383, 434, 434, 435, 437, 438, 457, 457, 471, 474, 475, 495, 496, 529, 529, 542, 549, 553, 553, 608, 608, 617, 652], "ζ = 1/4*": [71, 71, 99, 99, 107, 107, 115, 115, 131, 132, 139, 139, 140, 146, 154, 163, 164, 164, 164, 169, 184, 188, 193, 193, 275, 282, 282, 328, 332, 332, 360, 361, 367, 368, 370, 372, 372, 385, 397, 423, 423, 431, 444, 445, 446, 459, 464, 464, 495, 496, 502, 512, 512, 558, 561, 561, 584, 584, 584, 619], "ζ = 1/2": [98, 98, 118, 118, 127, 127, 130, 144, 147, 147, 147, 153, 158, 158, 158, 158, 193, 197, 197, 212, 217, 248, 249, 258, 258, 273, 273, 334, 334, 345, 355, 356, 360, 367, 367, 400, 401, 402, 415, 415, 416, 439, 440, 440, 453, 457, 471, 471, 494, 495, 496, 528, 528, 545, 548, 550, 550, 579, 579, 594]}}, "density_of_states": {"bin_width_cm-1": 40, "percent_of_modes": [0, 3, 10, 14, 9, 2, 5, 1, 9, 9, 7, 10, 5, 8, 5, 2, 0]}, "mean_frequency_cm-1": 319, "mean_frequency_by_element_cm-1": {"Sr": 149, "Ir": 181, "O": 424}, "debye_temperature_of_the_mean_frequency_K": 612, "widest_gap_cm-1": 40, "branch_groups": [{"branches": 27, "range_cm-1": [0, 284], "kinetic_energy_percent": {"Sr": 54, "Ir": 29, "O": 17}}, {"branches": 33, "range_cm-1": [324, 652], "kinetic_energy_percent": {"O": 95}}], "zero_point_energy_meV_per_atom": 59.3, "vibrational_free_energy_meV_per_atom": {"50 K": 59, "100 K": 57, "200 K": 47, "298 K": 29, "600 K": -65, "1000 K": -245}, "vibrational_entropy_J_per_K_mol_atoms": {"50 K": 1.5, "100 K": 5.6, "200 K": 14.2, "298 K": 21.4, "600 K": 36.8, "1000 K": 49.1}, "isochoric_heat_capacity_J_per_K_mol_atoms": {"50 K": 3.5, "100 K": 8.7, "200 K": 16.2, "298 K": 20.0, "600 K": 23.5, "1000 K": 24.4}, "isochoric_specific_heat_at_298_K_J_per_g_K": 0.331, "mean_on_site_force_constant_N_per_m": {"Sr": 132, "Ir": 547, "O": 182}, "rms_displacement_along_one_axis_at_298_K_Å": {"Sr": 0.076, "Ir": 0.057, "O": 0.077}, "rms_displacement_along_one_axis_at_0_K_Å": {"Sr": 0.038, "Ir": 0.026, "O": 0.054}, "rms_displacement_by_axis_at_298_K_Å": {"Sr": {"c": 0.068, "perpendicular to c": 0.08}, "Ir": {"c": 0.052, "perpendicular to c": 0.06}, "O": {"c": 0.074, "perpendicular to c": 0.079}}}, "ground_state": {"method": "r²SCAN", "program": "dft", "energy_above_hull_meV_per_atom": 0, "magnetic_order": "ferrimagnetic", "kind_of_order_is_decided_in_this_method": false}, "notes_on_the_results": {"notes": ["The zone's boundary is listed only where a wave doubles the cell. The softest mode there has 57% of its kinetic energy on Ir, 29% on Sr and 15% on O, and moves the atoms mostly along c.", "It's calculated as a metal, without LO–TO splitting, so if the real crystal has a gap, the top of each band of modes may be too low.", "The remaining notes are on the crystal's structure and ground state.", "The magnetic order is undecided, since the lowest states are too close to rank with confidence.", "Spin–orbit coupling takes the ground state's density of states at the Fermi level from 0.19 to 0.24 per eV per atom."]}, "run_times": {"this_property": ["r²SCAN single point, 226 runs (spin-polarised): from 27 s (20 atoms, 192 k-points) to 14 min (80 atoms, 48 k-points) on 16 vCPUs, summing to 15 h.", "phonopy, phonon spectrum and thermal properties from given force constants (20 atoms): 3 s on 4 vCPUs (AMD EPYC).", "phonopy, phonon density of states from given force constants (20 atoms): 2 s on 4 vCPUs (AMD EPYC).", "phonopy, phonon dispersion from given force constants (20 atoms): 1 s on 4 vCPUs (AMD EPYC).", "Together these used 241 vCPU-hours."]}}